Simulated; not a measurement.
{"title": "Electromigration barriers: the Mo interstitial in Mo3Al", "crystal": {"formula": "Mo3Al", "structure": "A15", "space group": "Pm-3n (223)", "r²SCAN conventional cell's edges in Å, and its angles": [4.946, 4.946, 4.946, 90.0, 90.0, 90.0]}, "method": "Plane-wave PAW DFT in our DFT code, in a periodic cell of 128 sites, at the perfect crystal's lattice at 0 K, with no spin–orbit coupling or zero-point energy. The learned potential PET-MAD proposed the starting structures, and gives none of the values. Structures and vibrations are r²SCAN's, without spin, with 0.25 eV of Gaussian smearing and k-points about 0.22 Å⁻¹ apart. Energies are single points on an interpolated mesh that is three times as fine, extrapolated from 0.15 eV of smearing to none, each with a search for lower electronic and magnetic states at 0.32 Å⁻¹. PBEsol and RPBE take those structures, scaled to their own volumes of the crystal. The smooth cutoff's middle is 450 eV in r²SCAN and 360 eV in the others. Each energy is corrected to zero pressure, by r²SCAN's stress and bulk modulus. The vibrations of the saddle of hop 3 and the saddle of hop 4 were run separately, in 14 minutes on an H100, and aren't among its listed runs.", "lab_check": "This method missed its lab check. The main method differed from the measured values of 12 energies of vacancies' formation and migration by 12% on average; 5 elements' activation energies of self-diffusion by 3% on average; 5 elements' diffusion coefficients at high temperatures by a factor of 6.9 on average (all too low); 7 tracers' activation energies in compounds by 27% on average (5 too high); and 4 tracers' diffusion coefficients in compounds by a factor of 110 on average (all too low). Those are in Al, Co, Cu, Mo, MoSi2, Ni2Si, Ni3Al, NiAl, TiAl and W, and we found no firm value for Ru, Rh or Ir. Only the compounds' tracers were outside our limits. Compounds were taken as exactly stoichiometric, though a slight excess of one element can move their energies by more than these misses.", "our_tests": "In r²SCAN, in five or six crystals of high symmetry, cells of over twice the size moved 24 single defects' formation energies by 2% on average (0.13 eV at most), and 10 vacancies' barriers by 2% (0.08 eV). One of those cells' 9 searches for an interstitial missed its lowest form, by 0.2 eV. Denser k-points moved such energies by under 1% on average, and prefactors by up to threefold. A second search, on another potential, repeated 20 of 20 defects' barriers, and VASP's single points differed on 13 by under 1% on average (0.04 eV at most). A search can still miss a lower form or route. ", "about": "As this defect travels it carries 1 Mo atom with it. A migration barrier is the highest saddle of the lowest route found on which the defect advances without end, over the lowest form that has the same atoms, which needn't lie on that route. How much it carries depends on its number too, so the activation energy adds its formation energy, with atoms taken from or given to the bulk. That is an effective energy at 300 °C, with the chemical potentials that the bulk's single defects set at the exact composition. Rates are from classical harmonic transition-state theory, with the forms in equilibrium with each other, and are poor for barriers under about 0.15 eV. All methods use r²SCAN's vibrations of all the free atoms, in which any mode under 1.0 THz counts as that, but for a saddle's unstable one. Diffusion is that of a walk on the listed hops. A hop with no prefactor of its own takes that of r²SCAN's limiting one, and a form with no vibrations of its own takes the entropy of r²SCAN's lowest. The walk's count of parallel paths can be threefold off. The temperatures stand for a working chip, an accelerated test and the hottest step in making its wiring, at zero pressure. The current's force isn't calculated here. Lengths are in Å, volumes in Å³, charges in e and moments in μB. Bader charges are rough, and are left out where the program found their basins unstable.", "search": {"about": "The potential tried the extra atom's hops, alone and in exchange with a neighbour. The defect could have at most two further misplaced atoms or empty sites, within about 5 Å. It sought no saddle over 7 eV. r²SCAN screened the likely hops by single points, and refined the lowest routes by climbing-image elastic bands.", "on the potential": {"forms": 7, "elastic bands": 387}, "in r²SCAN": {"single points": 16, "relaxations": 3, "elastic bands": 5}}, "effective formation energy of its lowest form, eV": {"r²SCAN": 7.68, "PBEsol": 7.61, "RPBE": 7.11, "spread": "0.57 eV, or 8% of their mean size"}, "supercell": [[9.8923, 9.8923, 0.0], [9.8923, 0.0, 9.8923], [9.8923, -9.8923, 0.0]], "perfect crystal, in r²SCAN": {"Al": {"mean Bader charge": 1.18, "mean Bader volume": 8.3}, "Mo": {"mean Bader charge": -0.39, "mean Bader volume": 17.4}}, "forms, with energies over each method's lowest": [{"form": 1, "energy, eV": {"r²SCAN": 0.0, "PBEsol": 0.0, "RPBE": 0.0}, "in r²SCAN": {"parts": [{"part": "Mo interstitial", "neighbours": {"Mo": "3 at 2.32, 3 at 2.86", "Al": "1 at 2.33, 1 at 2.58"}}], "structure": {"elements, in order": "Al32Mo97", "positions": [[12.3718, -7.3827, 2.5597], [4.9154, -4.9367, 0.0066], [7.415, -2.4772, 2.4773], [5.0866, -0.0689, 0.0118], [7.4589, 2.473, 2.4868], [4.9556, -0.0066, 4.9769], [17.2249, -7.4129, 7.3828], [4.9443, 4.938, -0.0013], [17.3098, -2.4748, 2.4748], [9.8805, -4.8057, 0.0688], [12.3652, -2.4867, 2.4335], [9.8857, -4.9769, 4.9367], [12.4019, -2.5597, 7.4129], [9.91, 0.0177, -0.0176], [12.3708, 2.4734, 2.457], [9.8235, -0.0117, 4.8058], [12.4081, 2.5157, 7.3767], [9.8999, 4.9139, -0.0165], [12.3634, 7.4285, 2.4795], [9.8936, 4.9443, 4.9543], [22.258, -2.4569, 7.4139], [14.8415, -4.9431, 4.9431], [17.2979, -2.4334, 7.4193], [14.8062, 0.0166, -0.0076], [17.3051, 2.4711, 2.4638], [14.8303, 0.0013, 4.948], [17.3277, 2.4785, 7.4189], [14.8308, 4.9385, 4.9538], [17.3208, 7.4129, 7.4212], [19.8012, 0.0077, 4.9783], [22.2526, 2.468, 7.4243], [-0.3169, -0.3168, 0.3166], [21.0377, 0.0053, 2.4974], [3.7441, -0.0188, 2.5379], [9.9055, -7.407, 1.2187], [19.7734, 2.462, 3.695], [12.329, -6.1761, 0.0092], [2.9313, 1.3007, 0.2775], [16.0644, 4.9496, 2.4843], [8.641, -4.9557, 2.4805], [4.9366, -2.4806, 1.2513], [14.8418, 7.4081, 3.7203], [7.4547, -1.2344, 0.0056], [7.386, -3.6845, -0.0013], [6.2078, 0.0013, 2.5063], [8.6579, -0.0055, 2.4377], [5.0426, 2.5038, 1.2848], [14.864, -7.4212, 3.7358], [7.4433, 3.7153, 0.0017], [7.4535, 1.2488, 0.0042], [25.9818, -0.0113, 7.4304], [8.6736, 0.0133, 7.407], [14.8231, -7.4146, 6.1856], [24.715, 2.4821, 8.6632], [17.3176, -6.1678, 4.946], [7.4138, 1.2387, 4.9449], [16.0865, -4.9419, 2.4751], [8.6604, 4.9331, 2.4839], [14.8253, -2.4839, 1.2319], [14.8426, -2.475, 3.6981], [17.1841, -1.2739, -0.0037], [7.4176, 6.1632, 0.0022], [11.131, -4.9448, 2.4785], [13.6168, -4.9459, 2.467], [9.8867, -2.4377, 1.2344], [9.8936, -2.5062, 3.6845], [12.3667, -1.231, -0.012], [12.3743, -3.7071, -0.0182], [21.0137, 4.9305, 7.4103], [13.599, -4.9615, 7.4146], [9.8734, -2.5379, 6.1482], [19.7898, 7.3947, 8.6391], [12.396, -1.2847, 4.8499], [12.3633, -3.7358, 4.9206], [11.1411, -0.0042, 2.4388], [13.6076, -0.0017, 2.4491], [9.9043, 2.4744, 1.2311], [9.9105, 2.4821, 3.7071], [12.3647, 3.7139, -0.0015], [12.3646, 1.2428, -0.0073], [11.1927, -0.2775, 6.9614], [13.6085, -0.0091, 7.4558], [9.8831, 2.4368, 6.1761], [19.507, -6.9612, 8.5916], [12.359, 3.7051, 4.941], [12.3699, 1.2168, 4.8925], [11.1323, 4.9378, 2.4799], [13.5966, 4.9492, 2.48], [9.896, 7.2919, 1.2739], [19.7825, -2.4747, 3.729], [2.4851, -1.2186, -0.0133], [12.3542, 6.1973, 0.0113], [21.0013, -4.8924, 7.4147], [13.5974, 4.9514, 7.4256], [19.7829, -2.449, 6.1769], [19.7804, -2.4388, 8.6435], [22.2632, -1.2443, 4.9559], [12.3634, 6.1787, 4.9461], [16.0488, -4.9205, 7.4213], [18.4998, -4.8498, 7.3886], [14.8386, -2.467, 6.1678], [14.8397, -2.4784, 8.6536], [17.3007, -1.2318, 4.9592], [17.3096, -3.698, 4.942], [16.0555, -0.0022, 2.4748], [18.5107, 0.0038, 2.6004], [14.8287, 2.4786, 1.2444], [14.8385, 2.4711, 3.7137], [7.3544, -6.1482, 0.0189], [17.287, 1.2531, -0.0052], [16.0775, 0.0183, 7.4103], [18.5536, 0.012, 7.4179], [14.8437, 2.4668, 6.1872], [14.8923, 2.4776, 8.6756], [17.3046, 3.7043, 4.9431], [17.3048, 1.24, 4.9545], [16.0709, 4.9462, 7.4212], [18.5402, 4.9364, 7.4138], [14.8415, 7.4123, 6.188], [24.7223, -2.4798, 8.6523], [7.4117, -1.2513, 4.9558], [17.3004, 6.1721, 4.9428], [21.0274, 0.0073, 7.4199], [23.4985, 0.0015, 7.4199], [19.7861, 2.4725, 6.1784], [19.792, 2.4724, 8.6495], [12.37, -6.1856, 4.9615], [22.2666, 1.2291, 4.9618], [1.0276, 1.0279, -1.0275]]}}}, {"form": 2, "energy, eV": {"r²SCAN": 0.24, "PBEsol": 0.22, "RPBE": 0.24}, "in r²SCAN": {"parts": [{"part": "Mo interstitial", "neighbours": {"Mo": "1 at 2.10, 2 at 2.45, 1 at 2.70, 1 at 2.77, 2 at 2.82", "Al": "1 at 2.37"}}], "dumbbell": "Mo and Mo share Mo's site, 2.10 Å apart along about ⟨100⟩.", "other atoms far off any site, with that distance": [["Mo", 1.04]]}}], "hops, with energies likewise": [{"hop": 1, "from form": 1, "to form": 1, "moves": ["Mo goes 0.72 Å along about ⟨11-1⟩"], "saddle, eV": {"r²SCAN": 0.09, "PBEsol": 0.03, "RPBE": 0.05}}, {"hop": 2, "from form": 1, "to form": 2, "moves": ["Mo goes 1.14 Å"], "saddle, eV": {"r²SCAN": 0.35, "PBEsol": 0.33, "RPBE": 0.34}, "r²SCAN Vineyard prefactor from form 1, THz": 1.9}, {"hop": 3, "from form": 1, "to form": 1, "moves": ["Mo goes 1.31 Å along about ⟨012⟩, from off the sites to Mo's site", "Mo goes 1.31 Å along about ⟨021⟩, from Mo's site to off the sites"], "saddle, eV": {"r²SCAN": 0.43, "PBEsol": 0.42, "RPBE": 0.4}, "r²SCAN Vineyard prefactor from form 1, THz": 2.9, "note": "To within 0.15 Å, its saddle is also that of hop 4, and they share its rate in the diffusion."}, {"hop": 4, "from form": 1, "to form": 1, "moves": ["Mo goes 1.27 Å, from Mo's site to off the sites", "Mo goes 1.27 Å, from off the sites to Mo's site"], "saddle, eV": {"r²SCAN": 0.43, "PBEsol": 0.42, "RPBE": 0.4}, "r²SCAN Vineyard prefactor from form 1, THz": 2.9, "note": "To within 0.15 Å, its saddle is also that of hop 3, and they share its rate in the diffusion."}], "directions": {"in any direction": {"the hops in one period of r²SCAN's route, each in some orientation and sense": [2, 2, 2, 2], "limiting hop": {"r²SCAN": 2, "PBEsol": 2, "RPBE": 2}, "migration barrier, eV": {"r²SCAN": 0.35, "PBEsol": 0.33, "RPBE": 0.34, "spread": "0.02 eV, or 7% of their mean size"}, "activation energy, with its formation, eV": {"r²SCAN": 8.03, "PBEsol": 7.94, "RPBE": 7.45, "spread": "0.58 eV, or 7% of their mean size"}, "r²SCAN migration volume": 0.4, "rates": {"r²SCAN unstable mode, i THz": 2.4, "r²SCAN Vineyard prefactor from form 1, in the fixed cell, THz": 1.9, "prefactor with thermal expansion, as used, THz": 2.3, "log10 of the passages over one such saddle each way, per second, over the number of defects in the lowest form": {"100 °C": {"r²SCAN": 7.6, "PBEsol": 7.9, "RPBE": 7.7, "spread": 0.3}, "300 °C": {"r²SCAN": 9.3, "PBEsol": 9.5, "RPBE": 9.3, "spread": 0.2}, "400 °C": {"r²SCAN": 9.7, "PBEsol": 9.9, "RPBE": 9.8, "spread": 0.2}}}, "log10 of the defect's own diffusion coefficient at 300 °C, in cm²/s": {"r²SCAN": -6.1, "PBEsol": -5.9, "RPBE": -6.0}, "limiting saddle, in r²SCAN": {"moving atoms": [{"element": "Mo", "off the straight line": 0.14, "neighbours": {"Mo": "1 at 2.13, 1 at 2.39, 1 at 2.53, 1 at 2.65, 1 at 2.68", "Al": "1 at 2.34, 1 at 2.70"}}], "structure": {"elements, in order": "Al32Mo97", "positions": [[12.341, -7.4084, 2.5031], [4.9197, -4.9666, 0.0002], [7.4192, -2.4741, 2.4738], [5.2039, -0.2275, -0.0343], [7.502, 2.4757, 2.4974], [4.9514, -0.0056, 4.9608], [17.2269, -7.4201, 7.3929], [4.9698, 4.9751, -0.0062], [17.3003, -2.4677, 2.4734], [9.8668, -4.8882, 0.011], [12.3575, -2.4804, 2.4688], [9.8893, -4.9579, 4.9353], [12.3702, -2.4874, 7.4158], [9.9294, 0.0094, -0.0091], [12.3665, 2.4736, 2.4755], [9.8651, -0.0097, 4.9053], [12.3944, 2.4835, 7.4031], [9.9133, 4.9213, -0.0084], [12.3568, 7.4208, 2.4717], [9.8889, 4.954, 4.9443], [22.2503, -2.4775, 7.4118], [14.8348, -4.9365, 4.9451], [17.3112, -2.4667, 7.4146], [14.775, 0.0074, -0.0027], [17.2497, 2.4751, 2.4828], [14.8228, 0.0012, 4.9578], [17.3782, 2.4763, 7.3991], [14.8346, 4.939, 4.95], [17.3011, 7.4211, 7.4127], [19.7973, 0.0008, 4.9335], [22.252, 2.4714, 7.4094], [-0.3713, -0.281, 0.1093], [20.9954, -0.0004, 2.4119], [3.7424, -0.041, 2.5286], [9.7403, -7.3464, 1.2426], [19.7655, 2.4699, 3.6979], [12.3745, -6.1283, 0.013], [3.4107, 1.3583, 0.2538], [16.0622, 4.9483, 2.4786], [8.637, -4.9387, 2.478], [4.9492, -2.524, 1.2555], [14.8412, 7.4012, 3.717], [7.517, -1.2564, -0.002], [7.3945, -3.7058, 0.0007], [6.2153, 0.0103, 2.4888], [8.6718, -0.0093, 2.4641], [5.1585, 2.6053, 1.316], [14.8716, -7.4084, 3.7436], [7.4841, 3.7294, -0.0053], [7.4966, 1.2517, 0.0008], [25.9443, -0.0088, 7.419], [8.6274, 0.009, 7.4125], [14.8151, -7.4178, 6.1825], [24.6968, 2.4726, 8.6529], [17.3071, -6.1666, 4.9452], [7.4154, 1.2383, 4.9469], [16.0957, -4.9206, 2.4829], [8.6666, 4.9498, 2.4782], [14.8127, -2.4755, 1.2408], [14.8263, -2.4648, 3.7114], [17.1577, -1.2705, -0.0041], [7.4265, 6.1758, -0.005], [11.1199, -4.9546, 2.4632], [13.6151, -4.9364, 2.4731], [9.8982, -2.4641, 1.2386], [9.8917, -2.4802, 3.7046], [12.3561, -1.2396, -0.005], [12.3644, -3.6975, -0.0028], [21.0215, 4.9418, 7.4103], [13.5932, -4.9476, 7.412], [9.8763, -2.5003, 6.1677], [19.7711, 7.365, 8.6345], [12.366, -1.2494, 4.9246], [12.3571, -3.7182, 4.9402], [11.1334, -0.0015, 2.4736], [13.5878, -0.0008, 2.4785], [9.9218, 2.472, 1.2325], [9.9117, 2.4762, 3.708], [12.3637, 3.7073, -0.0042], [12.3587, 1.2432, -0.0039], [11.0935, -0.0857, 7.2721], [13.6106, -0.0032, 7.4616], [9.8565, 2.4824, 6.1405], [19.5745, -7.2248, 8.5865], [12.3593, 3.7108, 4.9537], [12.3587, 1.2305, 4.9471], [11.133, 4.9452, 2.4749], [13.5948, 4.9447, 2.477], [9.8812, 7.3398, 1.2529], [19.7799, -2.4739, 3.7121], [2.4579, -1.2614, -0.0021], [12.3647, 6.1825, 0.0], [21.0037, -4.938, 7.4108], [13.6041, 4.942, 7.4259], [19.7855, -2.4615, 6.1738], [19.7904, -2.4674, 8.6451], [22.2558, -1.2441, 4.9475], [12.3647, 6.1757, 4.9454], [16.0588, -4.9423, 7.4135], [18.5237, -4.9178, 7.4094], [14.8335, -2.4695, 6.1767], [14.8463, -2.5269, 8.6402], [17.305, -1.2337, 4.9468], [17.307, -3.6995, 4.9444], [16.0408, -0.0053, 2.4776], [18.5023, 0.0095, 2.525], [14.8093, 2.472, 1.2429], [14.8208, 2.4677, 3.7203], [7.3521, -6.1593, 0.0059], [17.2127, 1.2539, -0.0037], [16.1011, 0.0113, 7.3923], [18.5666, -0.0059, 7.407], [14.8538, 2.473, 6.1853], [15.0159, 2.5296, 8.635], [17.3079, 3.7094, 4.9438], [17.3071, 1.2376, 4.9443], [16.0884, 4.9603, 7.4108], [18.5542, 4.9483, 7.4062], [14.8289, 7.4161, 6.181], [24.7043, -2.4764, 8.6478], [7.4109, -1.2467, 4.9428], [17.3063, 6.1793, 4.9418], [21.0235, 0.0011, 7.4066], [23.4785, -0.0028, 7.4072], [19.8006, 2.4673, 6.1629], [19.8084, 2.4734, 8.645], [12.3674, -6.1807, 4.9372], [22.2595, 1.2276, 4.9335], [1.4068, 1.1404, -0.4194]]}}}}, "for reference, copper's vacancy, calculated alike": {"migration barrier, eV": {"r²SCAN": 0.81, "PBEsol": 0.82, "RPBE": 0.69}, "activation energy, with its formation, eV": {"r²SCAN": 1.96, "PBEsol": 2.07, "RPBE": 1.68}}, "run_times": ["r²SCAN relaxation of the crystal, and its stresses in each functional, in our DFT code (8 atoms): 27 s on 16 vCPUs (AMD EPYC).", "r²SCAN relaxation in our DFT code (128 atoms): 14 s on 16 vCPUs (AMD EPYC).", "r²SCAN single point, with a search for lower electronic states, in our DFT code (128 atoms): 438 s on 16 vCPUs (AMD EPYC).", "PBEsol single point, with a search for lower electronic states, in our DFT code, 7 runs (128 to 129 atoms): 15 to 26 s each on one H200.", "RPBE single point, with a search for lower electronic states, in our DFT code, 7 runs (128 to 129 atoms): 16 to 25 s each on one H200.", "r²SCAN vibrations in our DFT code, 3 runs (128 to 129 atoms): 17 to 1,348 s each on one H200.", "search for forms and paths on a learned potential (129 atoms): 7,743 s on 16 vCPUs (AMD EPYC).", "r²SCAN single points on proposed structures in our DFT code, 3 runs (129 atoms): 253 to 448 s each on 16 vCPUs (AMD EPYC).", "r²SCAN relaxation in our DFT code, 3 runs (129 atoms): 12 to 14 s each on one H200.", "r²SCAN climbing-image elastic band in our DFT code, 5 runs (129 atoms): 36 to 55 s each on one H200.", "r²SCAN single point, with a search for lower electronic states, in our DFT code, 6 runs (129 atoms): 24 to 35 s each on one H200.", "r²SCAN vibrations in our DFT code (129 atoms): 483 s on one H100."]}